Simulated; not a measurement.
{"property": "nucleation of a metal on a surface: a small cluster, flat against heaped", "metal": "Re", "atoms": 2, "substrate": "Ti(0001)", "series": ["Re clusters on Ti(0001), by the number of atoms", "Clusters of 2 atoms on Ti(0001), by the metal", "Clusters of 2 Re atoms, by the substrate"], "slab": "The slab was cut from the bulk crystal, and its lowest 32 atoms are held. Its cell has 64 atoms.", "method": "Plane-wave PAW DFT, with a dipole correction, a 3×3 k-mesh and 0.15 eV of Gaussian smearing, from which the energies are extrapolated to none. PBEsol (cutoff 420 eV) chose the structures. r²SCAN+rVV10 (450 eV) and RPBE (420 eV) relaxed those again wherever they give a value, with no wider search. Each of these has its own lattice constant, with r²SCAN+rVV10's c/a. In the DFT code each final energy had a search for lower electronic states with collinear spins, which doesn't try every magnetic order. There is no spin–orbit, zero-point or thermal term, and no vibrations were calculated. The free atom is in each method's lowest state, which needn't be the real atom's.", "search": "The learned potentials PET-MAD-S v1.6.0 and PET-OMat-S v1.0.0 (with D3) relaxed 200 random, grown and altered starts, and any that split or came within 4.3 Å of its periodic image was dropped. PBEsol at 420 eV on a 2×2 k-mesh shifted off Γ began to relax 4 of their low structures, and went on with 2, of which 1 had the full settings. A potential also chose some of the relaxations' steps, but every structure here ends on DFT's own forces (at most 0.06 eV/Å, or 0.08 in the other relaxed methods).", "definitions": "A cluster is heaped if an atom sits on top of others, or stands over 1.2 Å above one and clearly further from the slab, so an upright one counts. Any other is called flat, and can be tilted, puckered or even three-dimensional. Either may be a saddle. One under which a bond of the slab has parted counts apart, as reacted. Reactions, alloying and defects weren't searched for. But for their difference, the energies are of the lower of flat and heaped, and a positive binding is a gain.", "known_errors": "This method missed our own marks against measurements. In r²SCAN+rVV10, dimers' binding on metals had a median error of 47% (0.09 eV; always guessing the measured median gives 34%), too strong in 6 of 14, with the right sign in 10 of 11 changes over 0.1 eV. Lone atoms' binding, nearly all on metals, had a median error of 26% (0.53 eV; always guessing the measured median gives 15%), too strong in 21 of 26, with the right sign in 48 of 62 changes over 0.1 eV. Whether the flat cluster of six is the lower gave the observed wetting in 50 of 59 pairs, and wrongly said 'wets' in 9 and 'does not wet' in 0, while guessing that metals alone are wetted gets 50. No nitride, silica or passivated face was among these. A search of twice the effort from another seed, on 25 random pairs of this sort, ended over 0.1 eV lower for 8 of 129 structures and as much higher for 1 (by at most 1.2 eV, or 11% of that one's binding against free atoms). It found 6 forms that the first hadn't, and missed 3. With a denser mesh (and a metal one layer thicker) or a wider sheet, the binding per atom of 12 clusters of four against free atoms moved by at most 0.09 eV (2%). Heaped less flat moved by at most 0.11 eV (10% of its mean size), but for one case whose new search missed the lowest heap, by 2.0 eV.", "doubts": ["Some of these results are doubtful; see the notes after them."], "energies_eV": {"binding per atom, against lone adatoms": {"PBEsol": 0.12, "r²SCAN+rVV10": 0.22, "RPBE": 0.09}, "binding of the last atom, against a lone adatom": {"PBEsol": 0.25, "r²SCAN+rVV10": 0.43, "RPBE": 0.17}, "energy per atom over the bulk metal": {"PBEsol": 1.2, "r²SCAN+rVV10": 1.53, "RPBE": 1.06}, "binding per atom, against free atoms": {"PBEsol": 7.59, "r²SCAN+rVV10": 6.43, "RPBE": 5.98}}, "agreement_on_the_sign": {"binding per atom, against lone adatoms": "all 3 methods agree"}, "forms_not_found": {"heaped": "The potentials' search gave no heaped structure, so DFT tried none."}, "structures_in_PBEsol": {"surface_cell_ang": [[11.6, 0.0], [5.8, 10.05]], "flat": {"shape": "a line", "raised_atoms": 0, "distances_between_neighbours_ang": [2.56], "each_atom's_nearest_in_the_slab_ang": ["Ti 2.37, Ti 2.44, Ti 2.53", "Ti 2.39, Ti 2.39, Ti 2.49"], "heights_over_the_clean_slab's_highest_atom_but_H_ang": [1.6, 1.59], "largest_move_of_a_slab_atom_but_H_ang": 0.44, "atoms'_Hirshfeld_moments_muB": [0.0, 0.0], "moment_of_the_cell_muB": 11.9, "work_function_eV": 4.39, "binding_within_the_cluster_lifted_off_and_frozen_eV": 2.55, "binding_of_that_frozen_cluster_to_the_slab_eV": 12.63, "distance_to_its_periodic_image_ang": 9.2, "atoms_from_its_middle_ang": ["Re 0.22 1.26 0.01", "Re -0.22 -1.26 -0.01"], "nearest_slab_atoms_ang": ["Ti -0.94 2.38 -1.73", "Ti 0.67 -0.17 -1.93", "Ti -0.91 -2.73 -1.76", "Ti -2.05 -0.13 -1.26", "Ti 1.93 2.36 -1.50", "Ti 1.85 -2.60 -1.36"]}}, "lone_adatom": {"binding_against_the_free_atom_eV": {"PBEsol": 7.46, "r²SCAN+rVV10": 6.21, "RPBE": 5.89}, "in_PBEsol": {"each_atom's_nearest_in_the_slab_ang": ["Ti 2.32, Ti 2.32, Ti 2.50"], "heights_over_the_clean_slab's_highest_atom_but_H_ang": [1.53], "largest_move_of_a_slab_atom_but_H_ang": 0.33, "atoms'_Hirshfeld_moments_muB": [0.0], "moment_of_the_cell_muB": 13.1, "work_function_eV": 4.39}}, "free_atom's_unpaired_electrons": {"PBEsol": 5.0, "r²SCAN+rVV10": 5.0, "RPBE": 5.0}, "bulk_metal_cohesive_energy_eV": {"PBEsol": 8.79, "r²SCAN+rVV10": 7.96, "RPBE": 7.04}, "clean_slab_in_PBEsol": {"work_function_eV": 4.47}, "notes_on_the_results": {"doubts": ["Under the lone adatom, the slab's own moment changed by -4 μB in PBEsol.", "Under the flat cluster, the slab's own moment changed by -5 μB in PBEsol.", "The program questioned the state or energy of the lone adatom in PBEsol (unconfirmed_state), the flat cluster in PBEsol (unconfirmed_state) and the clean slab in PBEsol (unconfirmed_state).", "The clean slab is magnetic in PBEsol, r²SCAN+rVV10 and RPBE, which may be an artefact, and the energies there include whatever of that magnetism the metal quenches."]}, "run_times": ["search for a cluster's structures on the learned potential PET-MAD-S v1.6.0, 2 runs (65 to 66 atoms): 105 to 300 s each on 8 vCPUs (AMD EPYC, Intel Xeon).", "search for a cluster's structures on the learned potential PET-OMat-S v1.0.0, 2 runs (65 to 66 atoms): 109 to 256 s each on 8 vCPUs (AMD EPYC, Intel Xeon).", "PBEsol points of a first look at a cluster (first steps chosen on PET-MAD-S v1.6.0, corrected to them), in the DFT code, 3 runs (65 to 66 atoms): 23 to 24 s each on one H100.", "PBEsol points of a first look at a cluster (first steps chosen on PET-OMat-S v1.0.0, corrected to them), in the DFT code, 3 runs (65 to 66 atoms): 21 to 23 s each on one H100.", "PBEsol points that relax a cluster (first steps chosen on PET-OMat-S v1.0.0, corrected to them), in the DFT code (66 atoms): 20 s on one H100.", "PBEsol points that relax a cluster (first steps chosen on PET-MAD-S v1.6.0, corrected to them), in the DFT code (66 atoms): 21 s on one H100.", "PBEsol points that relax a cluster, with the search for lower states (first steps chosen on PET-OMat-S v1.0.0, corrected to them), in the DFT code (66 atoms): 80 s on one H100.", "r²SCAN+rVV10 points that relax a cluster, with the search for lower states (first steps chosen on PET-OMat-S v1.0.0, corrected to them), in the DFT code (66 atoms): 66 s on one H100.", "RPBE points that relax a cluster, with the search for lower states (first steps chosen on PET-OMat-S v1.0.0, corrected to them), in the DFT code (66 atoms): 37 s on one H100.", "PBEsol single points of a cluster lifted off its slab, with the search for lower states, in the DFT code (2 atoms): 10 s on one H100.", "r²SCAN+rVV10 relaxation of a bulk metal in the DFT code, 2 runs (2 atoms): 12 to 15 s each on 8 vCPUs (AMD EPYC).", "r²SCAN+rVV10 relaxation of a clean slab (64 atoms): 1,666 s on 16 vCPUs (AMD EPYC).", "PBEsol relaxation of a bulk metal in the DFT code, 2 runs (2 atoms): 9 s each on 8 vCPUs (AMD EPYC).", "PBEsol relaxation of a clean slab, 2 runs (64 atoms): 190 to 1,103 s each on 16 vCPUs (AMD EPYC).", "test of whether clusters break a slab's bonds, on the learned potential PET-MAD-S v1.6.0 (68 atoms): 126 s on 4 vCPUs (AMD EPYC).", "test of whether clusters break a slab's bonds, on the learned potential PET-OMat-S v1.0.0 (68 atoms): 53 s on 4 vCPUs (Intel Xeon).", "PBEsol points that relax a cluster, with the search for lower states (first steps chosen on PET-MAD-S v1.6.0, corrected to them), in the DFT code (65 atoms): 74 s on one H100.", "r²SCAN+rVV10 points that relax a cluster, with the search for lower states (first steps chosen on PET-MAD-S v1.6.0, corrected to them), in the DFT code (65 atoms): 49 s on one H100.", "RPBE relaxation of a bulk metal in the DFT code, 2 runs (2 atoms): 8 to 9 s each on 8 vCPUs (AMD EPYC).", "RPBE relaxation of a clean slab, 2 runs (64 atoms): 91 to 288 s each on 16 vCPUs (AMD EPYC).", "RPBE points that relax a cluster, with the search for lower states (first steps chosen on PET-MAD-S v1.6.0, corrected to them), in the DFT code (65 atoms): 54 s on one H100.", "PBEsol single point of a clean slab, with the search for lower states, in the DFT code (64 atoms): 1,028 s on 16 vCPUs (AMD EPYC).", "PBEsol states of a free atom in the DFT code (1 atoms): 11 s on 8 vCPUs (AMD EPYC).", "r²SCAN+rVV10 single point of a clean slab, with the search for lower states, in the DFT code (64 atoms): 422 s on 16 vCPUs (AMD EPYC).", "r²SCAN+rVV10 states of a free atom in the DFT code (1 atoms): 34 s on 8 vCPUs (AMD EPYC).", "RPBE single point of a clean slab, with the search for lower states, in the DFT code (64 atoms): 314 s on 16 vCPUs (AMD EPYC).", "RPBE states of a free atom in the DFT code (1 atoms): 10 s on 8 vCPUs (AMD EPYC)."]}